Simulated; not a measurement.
{"material": "Fdd2 PtF₄(010) on P4/nmm CaHCl(001)", "family": "junctions of semiconductors and insulators", "design": {"substrate": "CaHCl", "film": "PtF4", "fit": 1}, "method": "One abrupt interface between two stoichiometric slabs in vacuum, at 0 K, with the film strained to the substrate. Indices are on the axes of each space group's standard setting. Each crystal was relaxed beforehand in r²SCAN+rVV10 in VASP. The learned potential PET-MAD ranked its faces and endings, and with D3 chose the arrangement, and but for magnetic metals and some other magnets set the film's thinning and inner displacements and each slab's far face, which DFT holds as they are. r²SCAN+rVV10 in our DFT code (PAW, 480 eV, dipole correction) relaxed up to 6 Å on each side of the interface, and the same atoms of each slab alone, for up to three pairs of endings. The values are those of the pair with the highest work of separation less the cost of its two cuts, which is the potential's less what the bare slabs gain in DFT. That pair's bare film is then compared, by its shape, with a table, made once beforehand, of the substrates that this library's calculations relaxed for the same cut of its face. Here the most like of them lies clearly above the lowest in a cell that tiles this one, of those with no more paired anions. So the film is also started from that lowest slab, strained to fit, and relaxed and run in the same way as the search's. It ends 0.27 J/m² lower, so the work of separation, the film's bare levels and the dipole are that film's. The field that carries the film's band edges to the interface in the joined cell is still fitted with the search's own film. Band edges are those of the unstrained bulk crystals in HSE06, plus any spin–orbit shift, lined up by the atoms' potentials in each slab's middle, and followed to the interface along any field there. The spin–orbit shifts of PtF₄ are from r²SCAN in VASP.", "check_against_measurements": {"summary": "The valence offsets were compared with published measurements on 103 pairs, whatever face was measured, and the conduction offsets on 40, many of them derived from measured gaps. They were 0.91 and 0.93 eV off (root mean square). Half of the valence offsets were within 0.38 eV, but 19 missed by over 1 eV, and the worst by 3.9 eV. Sorted afterwards, those with a face that is said to be made neutral by a partly filled plane, or with a warning of a field, did no better than predicting no change, and those with a gap of over 6 eV were about 1.2 eV off. The work and the dipole are unchecked. About a fifth of the library was added after this comparison: most of its magnets, ordered alloys and semimetals, every crystal of over 24 atoms, and those with Pr, Nd or a noble gas.", "properties": {"valence offset": {"bar": "missed, with a mean error in a change of 0.92 eV, against a bar of 0.35 and 1.76 for predicting no change", "least_change_taken_as_resolved": "0.95 eV"}, "conduction offset": {"bar": "missed, with a mean error in a change of 0.70 eV, against a bar of 0.35 and 1.42 for predicting no change", "least_change_taken_as_resolved": "0.95 eV"}}}, "warnings": ["Nothing tests how far the two crystals would react in time, or whether this interface could be grown. Other faces, endings or oxygen contents can give very different values."], "caution": "Some of these results are doubtful; see the notes after them.", "substrate": {"formula": "CaHCl", "space_group": "P4/nmm", "lattice_lengths_A": [3.808, 3.808, 6.808], "face": "(001)", "cells_in_the_ending": 1, "outer_planes_before_relaxing": "Cl, Ca at 1.1 Å, H₂ at 2.4 Å", "on_the_relaxed_bare_face": "each element's outermost atom lies at a depth of 0.0 Å for Cl, 1.1 Å for Ca and 2.5 Å for H", "hse06_gap_eV": 4.92, "r2scan_rvv10_gap_without_spin_orbit_coupling_eV": 4.17, "spin_orbit_coupling_included": false, "bare_ionisation_energy_eV": 7.12, "bare_electron_affinity_eV": 2.19}, "film": {"formula": "PtF4", "space_group": "Fdd2", "lattice_lengths_A": [9.236, 9.595, 5.534], "face": "(010)", "cells_in_the_ending": 1, "outer_planes_before_relaxing": "F, F at 0.8 Å, Pt at 1.6 Å, F₂ at 2.4 Å (the cut goes through a plane of F₂, and leaves it partly filled, with F)", "on_the_relaxed_bare_face": "each element's outermost atom lies at a depth of 0.0 Å for F and 1.4 Å for Pt", "note": "The lattice lengths are the unstrained crystal's, and the bare levels the strained film's.", "hse06_gap_eV": 3.3, "r2scan_rvv10_gap_without_spin_orbit_coupling_eV": 1.82, "spin_orbit_coupling_included": true, "bare_ionisation_energy_eV": 11.79, "bare_electron_affinity_eV": 8.49}, "fit": "3 cells of PtF₄(010) on 5 of CaHCl(001), with [001] along [110], in 72.5 Å² and 210 atoms; the film is strained by −2.7% and −2.8% in the plane and +3.3% along its normal", "values": {"valence_offset_eV": -1.31, "conduction_offset_eV": -2.93, "work_of_separation_J_per_m2": 1.15, "shortest_distance_across_A": 2.15, "interface_dipole_eV": 3.36, "alignment": "staggered (type II), with the lower conduction edge in PtF₄ and the higher valence edge in CaHCl"}, "standard_errors": {}, "definitions": {"valence_offset_eV": "The film's valence edge less the substrate's.", "conduction_offset_eV": "The film's conduction edge less the substrate's.", "work_of_separation_J_per_m2": "The energy to part the interface into two relaxed slabs, with the film still strained.", "shortest_distance_across_A": "The shortest distance between an atom of the substrate and one of the film.", "interface_dipole_eV": "How far joining raises the film's levels against the substrate's, from where a common vacuum level puts them."}, "search": ["the learned potential PET-MAD, with D3's dispersion, relaxed 32 placings, and has a work of separation of 1.19 J/m² for this one, against its own bare slabs", "CaHCl ends, before relaxing and in one cell of its face, in Cl, Ca at 1.1 Å, H₂ at 2.4 Å", "PtF₄ ends, before relaxing and in one cell of its face, in F, F at 0.8 Å, Pt at 1.6 Å, F₂ at 2.4 Å (the cut goes through a plane of F₂, and leaves it partly filled, with F)"], "other_endings": [], "bonding": "shortest distance across 2.15 Å (F–Ca, the film's atom first); contacts within 1.17 times their covalent radii and 0.7 Å of both atoms' shortest: F–Ca 8.3 per nm² at 2.15–2.39 Å", "structure": {"cell_A": [[3.808, 3.808, 0.0], [-11.423, 7.615, 0.0], [0.0, 0.0, 53.76]], "symbols": "Cl Ca H H Ca Cl Cl Ca H H Ca Cl Cl Ca H H Ca Cl Cl Ca H H Ca Cl Cl Ca H H Ca Cl Cl Ca H H Ca Cl Cl Ca H H Ca Cl Cl Ca H H Ca Cl Cl Ca H H Ca Cl Cl Ca H H Ca Cl Cl Ca H H Ca Cl Cl Ca H H Ca Cl Cl Ca H H Ca Cl Cl Ca H H Ca Cl Cl Ca H H Ca Cl F F Pt F F F F Pt F F F F Pt F F F F Pt F F F F Pt F F F F Pt F F F F Pt F F F F Pt F F F F Pt F F F F Pt F F F F Pt F F F F Pt F F F F Pt F F F F Pt F F F F Pt F F F F Pt F F F F Pt F F F F Pt F F F F Pt F F F F Pt F F F F Pt F F F F Pt F F F F Pt F F F F Pt F F", "substrate_atoms": 90, "positions_from_the_learned_potential_A": [[-5.71, 7.62, 6.81], [-7.61, 9.52, 7.96], [-7.62, 7.62, 9.27], [-5.71, 9.52, 9.27], [-5.71, 7.62, 10.58], [-7.62, 9.52, 11.64], [-5.71, 7.62, 13.68], [-7.62, 9.52, 14.74], [-7.62, 7.62, 16.06], [-5.71, 9.52, 16.06], [-5.71, 7.62, 17.38], [-7.62, 9.52, 18.44], [-5.71, 7.62, 20.49], [-7.62, 9.55, 21.73], [-7.62, 7.63, 22.85], [-5.71, 9.54, 22.83], [-5.72, 7.64, 24.16], [-7.49, 9.53, 25.0], [-1.9, 3.81, 6.81], [-3.81, 5.71, 7.96], [-3.81, 3.81, 9.27], [-1.91, 5.71, 9.27], [-1.91, 3.81, 10.58], [-3.81, 5.71, 11.64], [-1.9, 3.81, 13.68], [-3.81, 5.71, 14.74], [-3.81, 3.81, 16.06], [-1.9, 5.71, 16.06], [-1.9, 3.81, 17.38], [-3.81, 5.71, 18.44], [-1.9, 3.81, 20.49], [-3.78, 5.72, 21.75], [-3.79, 3.83, 23.0], [-1.91, 5.7, 22.95], [-1.94, 3.77, 24.41], [-3.83, 6.01, 25.16], [-5.71, 3.81, 6.81], [-7.61, 5.71, 7.96], [-3.81, 7.62, 9.27], [-5.71, 5.71, 9.27], [-5.71, 3.81, 10.58], [-7.62, 5.71, 11.64], [-1.9, 7.62, 13.68], [-7.62, 5.71, 14.74], [-3.81, 7.62, 16.06], [-5.71, 5.71, 16.06], [-1.9, 7.62, 17.38], [-7.62, 5.71, 18.44], [-1.9, 7.62, 20.49], [-7.59, 5.7, 21.74], [-3.83, 7.61, 22.81], [-5.66, 5.7, 22.88], [-5.57, 3.88, 24.57], [-7.6, 5.66, 24.89], [-9.52, 7.62, 6.81], [0.0, 1.91, 7.96], [-0.0, 0.0, 9.27], [1.9, 1.91, 9.27], [-9.52, 7.62, 10.58], [0.0, 1.9, 11.64], [-9.52, 7.62, 13.68], [0.0, 1.9, 14.74], [0.0, 0.0, 16.06], [1.9, 1.9, 16.06], [-9.52, 7.62, 17.38], [0.0, 1.9, 18.44], [-9.52, 7.62, 20.49], [-0.01, 1.89, 21.75], [-0.0, 0.01, 22.88], [-9.52, 9.51, 22.92], [-9.47, 7.66, 24.42], [-0.04, 1.83, 25.13], [1.91, 3.81, 6.81], [0.0, 5.71, 7.96], [-0.0, 3.81, 9.27], [-1.91, 1.91, 9.27], [1.9, 3.81, 10.58], [0.0, 5.71, 11.64], [1.9, 3.81, 13.68], [0.0, 5.71, 14.74], [0.0, 3.81, 16.06], [-1.9, 1.9, 16.06], [1.9, 3.81, 17.38], [0.0, 5.71, 18.44], [1.9, 3.81, 20.49], [-0.02, 5.71, 21.81], [0.0, 3.77, 22.9], [-1.92, 1.89, 22.92], [1.9, 3.76, 24.33], [-0.04, 5.6, 25.1], [-6.53, 4.96, 46.95], [-4.01, 4.26, 46.36], [-2.6, 3.49, 45.46], [0.81, 5.58, 46.07], [-0.95, 2.78, 44.54], [1.37, 2.01, 43.78], [-1.94, 5.3, 44.75], [-0.52, 1.44, 43.19], [-3.54, 6.08, 42.62], [-0.34, 3.15, 42.15], [-1.08, 5.6, 41.56], [-2.78, 3.62, 41.48], [-1.19, 3.84, 40.54], [-1.31, 2.16, 39.69], [0.63, 4.07, 39.69], [-1.9, 4.71, 38.92], [1.22, 1.52, 38.91], [-3.73, 4.48, 38.07], [-0.31, 3.08, 37.2], [-3.53, 6.31, 37.23], [-2.91, 3.76, 36.43], [-0.95, 5.62, 36.46], [0.71, 5.75, 35.59], [0.6, 4.07, 34.74], [-1.27, 2.16, 34.73], [1.27, 1.53, 33.97], [-1.96, 4.69, 33.95], [-0.56, 1.3, 33.12], [-3.5, 6.25, 32.28], [-0.34, 3.13, 32.28], [-1.01, 5.69, 31.49], [-2.95, 3.64, 31.36], [-1.21, 3.87, 30.68], [-1.25, 2.17, 29.9], [0.65, 4.2, 30.01], [-1.97, 4.77, 29.11], [1.39, 1.84, 28.86], [-3.64, 4.4, 28.07], [-0.3, 3.57, 27.52], [-2.57, 3.92, 26.54], [-7.8, 10.03, 46.95], [-5.28, 9.33, 46.36], [-3.87, 8.56, 45.46], [-4.26, 6.84, 46.07], [-6.03, 4.05, 44.54], [-3.71, 3.28, 43.78], [-7.01, 6.57, 44.75], [-1.79, 6.52, 43.19], [-8.61, 7.35, 42.62], [-5.41, 4.42, 42.15], [-6.16, 6.87, 41.56], [-4.05, 8.7, 41.48], [-6.27, 5.11, 40.54], [-2.58, 7.24, 39.69], [-4.44, 5.34, 39.69], [-6.98, 5.98, 38.92], [-3.86, 2.79, 38.91], [-5.0, 9.55, 38.07], [-5.38, 4.34, 37.2], [-8.61, 7.57, 37.23], [-4.18, 8.84, 36.43], [-6.02, 6.89, 36.46], [-4.37, 7.02, 35.59], [-4.48, 5.34, 34.74], [-2.54, 7.24, 34.73], [-3.81, 2.8, 33.97], [-7.03, 5.96, 33.95], [-1.83, 6.38, 33.12], [-8.57, 7.53, 32.27], [-5.41, 4.38, 32.26], [-6.03, 6.92, 31.51], [-4.14, 8.81, 31.41], [-6.23, 5.11, 30.63], [-2.58, 7.27, 29.74], [-4.47, 5.24, 29.7], [-6.82, 6.01, 29.01], [-2.41, 1.68, 27.67], [-8.25, 7.13, 28.18], [-5.2, 4.1, 26.94], [-6.87, 7.43, 26.9], [-1.45, 3.69, 46.95], [1.07, 2.99, 46.36], [-8.94, 9.83, 45.46], [-9.34, 8.11, 46.07], [-7.3, 9.13, 44.54], [-4.98, 8.36, 43.78], [3.14, 4.03, 44.75], [-6.87, 7.79, 43.19], [1.54, 4.81, 42.62], [-6.68, 9.5, 42.15], [0.19, 0.52, 41.56], [2.29, 2.35, 41.48], [-7.54, 10.19, 40.54], [-7.65, 8.51, 39.69], [-9.52, 6.61, 39.69], [3.17, 3.44, 38.92], [-5.13, 7.87, 38.91], [1.35, 3.21, 38.07], [-6.65, 9.42, 37.2], [1.55, 5.04, 37.23], [2.17, 2.49, 36.43], [0.32, 0.55, 36.46], [-9.44, 8.29, 35.59], [-9.56, 6.6, 34.74], [-7.62, 8.51, 34.73], [-5.08, 7.88, 33.97], [3.12, 3.43, 33.95], [-6.9, 7.65, 33.12], [1.56, 4.98, 32.32], [-6.66, 9.43, 32.13], [0.32, 0.54, 31.52], [2.29, 2.39, 31.28], [-7.44, 10.26, 30.49], [-7.34, 8.65, 29.3], [-9.4, 6.83, 29.8], [3.32, 3.67, 28.95], [-5.12, 9.36, 27.42], [1.41, 3.67, 28.27], [-9.44, 7.97, 26.93], [2.18, 3.26, 26.58]], "relaxed_positions_A": [[-5.71, 7.62, 6.81], [-7.61, 9.52, 7.96], [-7.62, 7.62, 9.27], [-5.71, 9.52, 9.27], [-5.71, 7.62, 10.58], [-7.62, 9.52, 11.64], [-5.71, 7.62, 13.68], [-7.62, 9.52, 14.74], [-7.62, 7.62, 16.06], [-5.71, 9.52, 16.06], [-5.71, 7.62, 17.38], [-7.62, 9.52, 18.44], [-5.71, 7.62, 20.49], [-7.61, 9.53, 21.52], [-7.61, 7.63, 22.79], [-5.67, 9.45, 22.75], [-5.83, 7.61, 24.23], [-7.48, 9.44, 25.16], [-1.9, 3.81, 6.81], [-3.81, 5.71, 7.96], [-3.81, 3.81, 9.27], [-1.91, 5.71, 9.27], [-1.91, 3.81, 10.58], [-3.81, 5.71, 11.64], [-1.9, 3.81, 13.68], [-3.81, 5.71, 14.74], [-3.81, 3.81, 16.06], [-1.9, 5.71, 16.06], [-1.9, 3.81, 17.38], [-3.81, 5.71, 18.44], [-1.9, 3.81, 20.49], [-3.87, 5.55, 21.3], [-3.83, 3.94, 22.89], [-2.33, 6.69, 22.9], [-1.73, 3.12, 25.85], [-3.96, 6.16, 25.55], [-5.71, 3.81, 6.81], [-7.61, 5.71, 7.96], [-3.81, 7.62, 9.27], [-5.71, 5.71, 9.27], [-5.71, 3.81, 10.58], [-7.62, 5.71, 11.64], [-1.9, 7.62, 13.68], [-7.62, 5.71, 14.74], [-3.81, 7.62, 16.06], [-5.71, 5.71, 16.06], [-1.9, 7.62, 17.38], [-7.62, 5.71, 18.44], [-1.9, 7.62, 20.49], [-7.57, 5.84, 21.53], [-2.71, 6.2, 23.34], [-5.46, 6.02, 22.7], [-5.5, 3.9, 25.7], [-7.47, 5.44, 24.62], [-9.52, 7.62, 6.81], [0.0, 1.91, 7.96], [-0.0, 0.0, 9.27], [1.9, 1.91, 9.27], [-9.52, 7.62, 10.58], [0.0, 1.9, 11.64], [-9.52, 7.62, 13.68], [0.0, 1.9, 14.74], [0.0, 0.0, 16.06], [1.9, 1.9, 16.06], [-9.52, 7.62, 17.38], [0.0, 1.9, 18.44], [-9.52, 7.62, 20.49], [0.03, 1.87, 21.63], [0.06, -0.08, 22.83], [-9.46, 9.41, 22.85], [-9.44, 7.5, 24.19], [0.2, 1.54, 25.24], [1.91, 3.81, 6.81], [0.0, 5.71, 7.96], [-0.0, 3.81, 9.27], [-1.91, 1.91, 9.27], [1.9, 3.81, 10.58], [0.0, 5.71, 11.64], [1.9, 3.81, 13.68], [0.0, 5.71, 14.74], [0.0, 3.81, 16.06], [-1.9, 1.9, 16.06], [1.9, 3.81, 17.38], [0.0, 5.71, 18.44], [1.9, 3.81, 20.49], [0.19, 5.67, 21.86], [0.24, 3.68, 22.8], [-1.79, 1.8, 23.03], [2.0, 3.59, 24.21], [-0.36, 5.41, 24.89], [-6.61, 5.07, 47.11], [-4.09, 4.36, 46.52], [-2.68, 3.59, 45.62], [0.73, 5.68, 46.22], [-1.04, 2.89, 44.7], [1.28, 2.12, 43.93], [-2.02, 5.41, 44.91], [-0.6, 1.55, 43.35], [-3.62, 6.19, 42.78], [-0.42, 3.26, 42.31], [-1.16, 5.71, 41.72], [-2.86, 3.73, 41.64], [-1.28, 3.95, 40.7], [-1.39, 2.27, 39.85], [0.55, 4.18, 39.85], [-1.99, 4.82, 39.08], [1.14, 1.63, 39.07], [-3.81, 4.58, 38.23], [-0.39, 3.18, 37.36], [-3.61, 6.41, 37.39], [-2.99, 3.87, 36.59], [-1.03, 5.73, 36.61], [0.63, 5.86, 35.74], [0.52, 4.17, 34.9], [-1.35, 2.27, 34.89], [1.19, 1.64, 34.13], [-2.04, 4.8, 34.11], [-0.64, 1.41, 33.28], [-3.61, 6.4, 32.49], [-0.36, 3.21, 32.4], [-1.04, 5.79, 31.67], [-2.95, 3.77, 31.59], [-1.25, 3.98, 30.81], [-1.35, 2.32, 29.95], [0.58, 4.34, 30.01], [-2.08, 4.86, 29.26], [1.16, 1.97, 28.87], [-3.96, 4.58, 28.6], [-0.41, 3.84, 27.5], [-3.53, 3.72, 26.87], [-7.88, 10.14, 47.11], [-5.36, 9.44, 46.52], [-3.95, 8.67, 45.62], [-4.35, 6.95, 46.22], [-6.11, 4.16, 44.7], [-3.79, 3.39, 43.93], [-7.09, 6.68, 44.91], [-1.87, 6.63, 43.35], [-8.7, 7.46, 42.78], [-5.5, 4.53, 42.31], [-6.24, 6.98, 41.72], [-4.13, 8.8, 41.64], [-6.35, 5.22, 40.7], [-2.66, 7.35, 39.85], [-4.53, 5.44, 39.85], [-7.06, 6.08, 39.08], [-3.94, 2.9, 39.07], [-5.08, 9.66, 38.23], [-5.46, 4.45, 37.36], [-8.69, 7.68, 37.39], [-4.26, 8.95, 36.59], [-6.11, 7.0, 36.61], [-4.45, 7.13, 35.74], [-4.56, 5.44, 34.9], [-2.62, 7.35, 34.89], [-3.89, 2.91, 34.13], [-7.11, 6.07, 34.11], [-1.91, 6.49, 33.28], [-8.65, 7.64, 32.43], [-5.51, 4.52, 32.54], [-6.13, 7.09, 31.66], [-4.29, 8.91, 31.54], [-6.32, 5.24, 30.93], [-2.59, 7.35, 30.14], [-4.47, 5.49, 30.25], [-6.81, 6.16, 29.3], [-2.21, 1.75, 27.56], [-8.29, 7.08, 28.31], [-5.73, 4.39, 27.79], [-6.94, 7.21, 26.98], [-1.53, 3.8, 47.11], [0.99, 3.09, 46.52], [-9.03, 9.94, 45.62], [-9.42, 8.22, 46.22], [-7.38, 9.24, 44.7], [-5.06, 8.47, 43.93], [3.06, 4.14, 44.91], [-6.95, 7.9, 43.35], [1.46, 4.92, 42.78], [-6.76, 9.6, 42.31], [0.1, 0.63, 41.72], [2.21, 2.46, 41.64], [-7.62, 10.3, 40.7], [-7.73, 8.62, 39.85], [-9.6, 6.71, 39.85], [3.09, 3.55, 39.08], [-5.21, 7.98, 39.07], [1.26, 3.32, 38.23], [-6.73, 9.53, 37.36], [1.47, 5.14, 37.39], [2.09, 2.6, 36.59], [0.24, 0.65, 36.61], [-9.53, 8.39, 35.74], [-9.64, 6.71, 34.9], [-7.7, 8.62, 34.89], [-5.16, 7.99, 34.13], [3.04, 3.53, 34.11], [-6.99, 7.76, 33.28], [1.49, 5.09, 32.45], [-6.78, 9.53, 32.26], [0.2, 0.61, 31.66], [2.14, 2.45, 31.34], [-7.57, 10.32, 30.59], [-7.49, 8.73, 29.34], [-9.52, 6.91, 29.9], [3.19, 3.71, 29.0], [-4.98, 9.23, 27.55], [1.35, 3.76, 28.27], [-9.5, 7.84, 27.06], [2.09, 3.29, 26.58]], "largest_force_eV_per_A": 0.065}, "notes_on_the_results": {"warnings": ["The slab of PtF₄ carries a field, by which its levels are put 0.14 eV higher at the interface than in its middle. The values are less sure for that.", "Alone, the slab of PtF₄ has states deep in its gap, as a face that isn't fully reconstructed does. Its bare levels, the dipole and the work may therefore be far from a real surface's, and so may the line-up where the crystals hardly bond.", "The joined cell has next to no gap in r²SCAN, so the offsets depend on how the states there are filled.", "The joined cell has rearranged, moving an atom of H in CaHCl by 1.8 Å and an atom of F in PtF₄ by 2.6 Å, and another search could end elsewhere.", "The crystals have begun to react or mix, and the values include that. These atoms have lost at least half of their shortest bonds to their own crystal, and are bonded to the other: 2 Ca of CaHCl (from H to F).", "Alone, the slab of PtF₄ has rearranged, moving an atom of F by 1.9 Å. Its bare levels are that slab's, and the work is measured against it.", "The joined cell is the search's own, and wasn't started again from the lower bare film, so it may not be the lowest. A lower one would have a higher work, and could have another line-up and dipole.", "The comparison with measurements had each search's own bare slabs and joined cell, so it doesn't test a work that is found this way."]}, "run_times": ["structure search with the learned potential PET-MAD and D3 (210 atoms): 1,015 s on 16 vCPUs (AMD EPYC).", "r²SCAN+rVV10 potentials and edges of a bulk crystal in our DFT code, 2 runs (6 to 10 atoms): 4 to 12 s each on 16 vCPUs (AMD EPYC).", "HSE06 band edges of a bulk crystal in our DFT code, 2 runs (6 to 10 atoms): 6 to 19 s each on 16 vCPUs (AMD EPYC).", "r²SCAN+rVV10 relaxation of a slab in our DFT code, 4 runs (90 to 210 atoms): 36 to 3,689 s each on 16 vCPUs (AMD EPYC, Intel Xeon).", "r²SCAN+rVV10 single point of a slab in our DFT code, 3 runs (90 to 210 atoms): 43 to 359 s each on 16 vCPUs (AMD EPYC, Intel Xeon).", "r²SCAN+rVV10 relaxation of the film that starts from the table's slab in our DFT code (120 atoms): 492 s on 16 vCPUs (Intel Xeon).", "r²SCAN+rVV10 single point of the film that starts from the table's slab in our DFT code (120 atoms): 267 s on 16 vCPUs (Intel Xeon).", "HSE06 band edges of CaHCl, at listed points and over the zone, in our DFT code (6 atoms): 10 s on 16 vCPUs (AMD EPYC).", "HSE06 band edges of PtF₄, at listed points and over the zone, in our DFT code (10 atoms): 30 s on 16 vCPUs (Intel Xeon)."]}